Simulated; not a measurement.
{"formula": "Sr3WN4", "space_group": "Pbca", "property": "orbital make-up of the electronic states", "method": {"name": "r²SCAN, with Löwdin's projections of the states", "program": "our DFT code", "known_error": "In our tests on 61 crystals, our DFT code and VASP agreed within 0.05 eV on a centre and 1 point on a share nine times in ten, but another choice of orbitals often changes a share by 10 to 60% of itself, and typically moves a centre by 0.1 eV, or by 0.3 for an early metal's d and 0.7 for a metal's p."}, "notes": ["Our DFT code projects the states on free atoms' orbitals, made orthogonal by Löwdin's method, and our own script averages over energy, so counts and shares are approximate.", "A shell's centre is the mean energy of the middle 80% of its filled states, over all its element's atoms, and its marks are the means around their 10% and 90% points. Its count includes its share of the bonds, so a formally empty shell has one too.", "What a shell has below the lowest energy that is counted, as in the 2s bands of N, O and F, is left out, so its count can be short.", "Energies are from the valence-band top, and states are counted down to −12 eV. A shell may have gaps between its marks, so its centre is a mean and needn't be a level. Weight in a distant band can pull a mark far out, and the centre too.", "The shares of the highest filled and the lowest empty state are means over any states that are degenerate with them. Those within 0.3 eV can differ, since a flatter band nearby can outweigh that state.", "The rest of the states lies in shells that aren't named, such as most elements' outer s, or in no orbital, as between the atoms. Most metals' empty p shells aren't projected on, so their neighbours' counts and shares take in part of that weight.", "The empty d shell of Sr is projected on for the shares, and not for the counts.", "The d shell of Sr is wide enough to take in part of the neighbours' states, so its weight in the filled states can be too high.", "These states are calculated without spin–orbit coupling, which would split W 5d.", "The remaining notes are on the crystal's structure and ground state.", "The gap in r²SCAN is typically 20 to 30% too narrow, by our tests."], "structure": {"cell": {"a": 9.749, "b": 11.584, "c": 10.536}, "sites": [["Sr", "8c", 0.0274, 0.1028, 0.1246], ["Sr", "8c", 0.1345, 0.6456, 0.0275], ["Sr", "8c", 0.1916, 0.1162, 0.7118], ["W", "8c", 0.19, 0.1122, 0.3992], ["N", "8c", 0.0575, 0.0073, 0.3415], ["N", "8c", 0.1106, 0.224, 0.5031], ["N", "8c", 0.1881, 0.5309, 0.5038], ["N", "8c", 0.2156, 0.6788, 0.2628]], "relaxed_in": "r²SCAN", "starting_structure": "a guess, made by putting other elements into a known structure and scaling its cell"}, "values": {"filled_shells": {"W 5d": {"electrons_per_atom": 3.6, "centre_eV": -2.98, "lower_mark_eV": -3.4, "upper_mark_eV": -2.6}, "N 2p": {"electrons_per_atom": 4.4, "centre_eV": -1.58, "lower_mark_eV": -3.2, "upper_mark_eV": -0.3}}, "shares_within_0.3_eV_of_the_valence_band_top_percent": {"N 2p": 88, "Sr 4d": 9, "the rest": 3}, "shares_within_0.3_eV_of_the_conduction_band_bottom_percent": {"Sr 4d": 51, "W 5d": 18, "N 2p": 9, "the rest": 22}, "shares_of_the_highest_filled_state_percent": {"N 2p": 90, "Sr 4d": 7, "the rest": 3}, "shares_of_the_lowest_empty_state_percent": {"Sr 4d": 56, "W 5d": 19, "N 2p": 7, "the rest": 17}}, "ground_state": {"method": "r²SCAN", "program": "our DFT code", "energy_above_hull_meV_per_atom": 0, "magnetic_order": "none"}, "run_times": {"this_property": ["Our DFT code, r²SCAN single point with density of states, 2 runs (64 atoms, 3×3×3 k-mesh, 180-point k-mesh for the density of states): 7.1 to 7.9 min each on 16 vCPUs (Intel Xeon).", "Of these, the runs added for the analysis of the shells (methods run: r²SCAN) used 1.9 vCPU-hours.", "Of these, the runs added for the analysis of the band edges (methods run: r²SCAN) used 2.1 vCPU-hours.", "A calculation may also rest on runs that weren't added for it."]}}